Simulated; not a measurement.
{"series": "added HX (1.6 per nm²), on a rearranged form of amorphous Ta₂O₅ with OH", "what_changes": "the halogen X", "about": "These values are gathered from the members' own records, and the series may have further members that aren't given here. A pair of members is compared in the methods that have both. The methods disagree on it if two put it in opposite orders, each by more than any stated margin, and it's otherwise too close to tell if one is within that margin. Signs are counted likewise. A percentage is null where the mean size is within the margin. Agreement between methods doesn't show that they're right.", "quantities": [{"quantity": "the mean energy of HX(g) → HX(surface, split or whole), in eV", "methods_and_checks": ["r²SCAN+rVV10, on the lowest structures that a search on learned potentials and DFT's relaxations found. A mean or a change counts from the starting surface. RPBE, rev-vdW-DF2 and HSE06 are single points on the r²SCAN+rVV10 structures and lattice, and of those only rev-vdW-DF2 has dispersion. The cell keeps the untreated lattice, so a modified layer can be strained. Energies have no zero-point, thermal or spin–orbit terms, and none is a barrier. These values haven't been checked against measurements. The starting surface is a rearranged form, which a search with nothing added found below the surface as it was first made."], "members": [{"member": "F", "note": "The added atoms lie on the surface, and break none of its back bonds. Still whole: 0 of the 2 HF. Formed, and still on the surface: 2 H₂O (1 bonded to an atom of the surface).", "r²SCAN+rVV10": -1.32, "RPBE": -0.9, "rev-vdW-DF2": -1.19, "HSE06": -1.11}, {"member": "Cl", "note": "The added atoms lie on the surface, and break none of its back bonds. Still whole: 0 of the 2 HCl. Formed, and still on the surface: 2 H₂O (1 bonded to an atom of the surface).", "r²SCAN+rVV10": -1.09, "RPBE": -0.62, "rev-vdW-DF2": -0.98, "HSE06": -0.89}], "agreement": {"margin": 0.03, "all methods": {"on_each_member's_sign": {"agree": 2, "disagree": 0}, "on_each_pair's_order": {"agree": 1, "disagree": 0}}, "RPBE against r²SCAN+rVV10": {"on_each_member's_sign": {"agree": 2, "disagree": 0}, "on_each_pair's_order": {"agree": 1, "disagree": 0}, "mean_difference": 0.445, "mean_absolute_difference_as_percent_of_the_mean_size": 36.9, "mean_absolute_difference_in_changes_between_members_as_percent_of_their_mean_size": 21.7}, "rev-vdW-DF2 against r²SCAN+rVV10": {"on_each_member's_sign": {"agree": 2, "disagree": 0}, "on_each_pair's_order": {"agree": 1, "disagree": 0}, "mean_difference": 0.12, "mean_absolute_difference_as_percent_of_the_mean_size": 10.0, "mean_absolute_difference_in_changes_between_members_as_percent_of_their_mean_size": 8.7}, "HSE06 against r²SCAN+rVV10": {"on_each_member's_sign": {"agree": 2, "disagree": 0}, "on_each_pair's_order": {"agree": 1, "disagree": 0}, "mean_difference": 0.205, "mean_absolute_difference_as_percent_of_the_mean_size": 17.0, "mean_absolute_difference_in_changes_between_members_as_percent_of_their_mean_size": 4.3}}}, {"quantity": "the rise of the vacuum level over the slab's inside, in eV", "methods_and_checks": ["r²SCAN+rVV10, on the lowest structures that a search on learned potentials and DFT's relaxations found. A mean or a change counts from the starting surface. RPBE, rev-vdW-DF2 and HSE06 are single points on the r²SCAN+rVV10 structures and lattice, and of those only rev-vdW-DF2 has dispersion. The cell keeps the untreated lattice, so a modified layer can be strained. Energies have no zero-point, thermal or spin–orbit terms, and none is a barrier. These values haven't been checked against measurements. The starting surface is a rearranged form, which a search with nothing added found below the surface as it was first made."], "members": [{"member": "F", "r²SCAN+rVV10": 0.3, "RPBE": 0.3, "rev-vdW-DF2": 0.3, "HSE06": 0.29}, {"member": "Cl", "r²SCAN+rVV10": 0.56, "RPBE": 0.58, "rev-vdW-DF2": 0.55, "HSE06": 0.54}], "agreement": {"margin": 0.03, "all methods": {"on_each_member's_sign": {"agree": 2, "disagree": 0}, "on_each_pair's_order": {"agree": 1, "disagree": 0}}, "RPBE against r²SCAN+rVV10": {"on_each_member's_sign": {"agree": 2, "disagree": 0}, "on_each_pair's_order": {"agree": 1, "disagree": 0}, "mean_difference": 0.01, "mean_absolute_difference_as_percent_of_the_mean_size": 2.3, "mean_absolute_difference_in_changes_between_members_as_percent_of_their_mean_size": 7.7}, "rev-vdW-DF2 against r²SCAN+rVV10": {"on_each_member's_sign": {"agree": 2, "disagree": 0}, "on_each_pair's_order": {"agree": 1, "disagree": 0}, "mean_difference": -0.005, "mean_absolute_difference_as_percent_of_the_mean_size": 1.2, "mean_absolute_difference_in_changes_between_members_as_percent_of_their_mean_size": 3.8}, "HSE06 against r²SCAN+rVV10": {"on_each_member's_sign": {"agree": 2, "disagree": 0}, "on_each_pair's_order": {"agree": 1, "disagree": 0}, "mean_difference": -0.015, "mean_absolute_difference_as_percent_of_the_mean_size": 3.5, "mean_absolute_difference_in_changes_between_members_as_percent_of_their_mean_size": 3.8}}}, {"quantity": "the energy to take off H₂O(g), in eV", "methods_and_checks": ["r²SCAN+rVV10. Each value is one local removal from the lowest structure that a search found, with ligands from within 5 Å. What stays behind was only relaxed, so a value is an upper bound, and can jump by several eV between members with the atom that was within reach and how well its hole heals. All the methods share those structures, so their agreement doesn't make such a jump a trend in etching. None has been checked against a measurement. RPBE, rev-vdW-DF2 and HSE06 are single points on the r²SCAN+rVV10 structures and lattice, and of those only rev-vdW-DF2 has dispersion. The cell keeps the untreated lattice, so a modified layer can be strained. Energies have no zero-point, thermal or spin–orbit terms, and none is a barrier."], "members": [{"member": "F", "note": "Bonds cut: none. It had 2 of its 2 ligands already.", "r²SCAN+rVV10": 0.88, "RPBE": 0.47, "rev-vdW-DF2": 0.82, "HSE06": 0.71}, {"member": "Cl", "note": "Bonds cut: none. It had 2 of its 2 ligands already.", "r²SCAN+rVV10": 0.97, "RPBE": 0.49, "rev-vdW-DF2": 0.89, "HSE06": 0.77}], "agreement": {"margin": 0.03, "all methods": {"on_each_member's_sign": {"agree": 2, "disagree": 0}, "on_each_pair's_order": {"agree": 0, "disagree": 0, "too_close_to_tell": 1}}, "RPBE against r²SCAN+rVV10": {"on_each_member's_sign": {"agree": 2, "disagree": 0}, "on_each_pair's_order": {"agree": 0, "disagree": 0, "too_close_to_tell": 1}, "mean_difference": -0.445, "mean_absolute_difference_as_percent_of_the_mean_size": 48.1, "mean_absolute_difference_in_changes_between_members_as_percent_of_their_mean_size": 77.8}, "rev-vdW-DF2 against r²SCAN+rVV10": {"on_each_member's_sign": {"agree": 2, "disagree": 0}, "on_each_pair's_order": {"agree": 1, "disagree": 0}, "mean_difference": -0.07, "mean_absolute_difference_as_percent_of_the_mean_size": 7.6, "mean_absolute_difference_in_changes_between_members_as_percent_of_their_mean_size": 22.2}, "HSE06 against r²SCAN+rVV10": {"on_each_member's_sign": {"agree": 2, "disagree": 0}, "on_each_pair's_order": {"agree": 1, "disagree": 0}, "mean_difference": -0.185, "mean_absolute_difference_as_percent_of_the_mean_size": 20.0, "mean_absolute_difference_in_changes_between_members_as_percent_of_their_mean_size": 33.3}}}]}